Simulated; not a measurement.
{"material": "P-4m2 CdZnTe₂(112) [zincblende (110)] on I-42d SiO₂(100)", "family": "junctions of semiconductors and insulators", "design": {"substrate": "SiO2 I-42d", "film": "CdZnTe2", "fit": 1}, "method": "One abrupt interface between two stoichiometric slabs in vacuum, at 0 K, with the film strained to the substrate. Indices are on the axes of each space group's standard setting. Each crystal was relaxed beforehand in r²SCAN+rVV10 in VASP. The learned potential PET-MAD ranked its faces and endings, and with D3 chose the arrangement, and but for magnetic metals and some other magnets set the film's thinning and inner displacements and each slab's far face, which DFT holds as they are. r²SCAN+rVV10 in our DFT code (PAW, 480 eV, dipole correction) relaxed up to 6 Å on each side of the interface, and the same atoms of each slab alone, for up to three pairs of endings. The values are those of the pair with the highest work of separation less the cost of its two cuts, which is the potential's less what the bare slabs gain in DFT. That pair's bare substrate is then looked up in a table, made once beforehand, of the slabs that this library's calculations relaxed for the same cut of that face. The lowest in the same cell and on the same k-mesh is taken, unless one on another mesh, or in a smaller cell that tiles this one, is clearly lower. Any with more paired anions is passed over. The table's slab is run as it stands, in this cell and on this k-mesh, and here it's 1.06 J/m² lower than the search's own. So the work of separation, the substrate's bare levels and the dipole are that slab's. The bare film is the search's own, and may not be its lowest. The film is then joined to that slab again, as it is wherever under 0.5 J/m² of work is left. On that build the new cell ends 0.13 J/m² below the first, so it's reported, and its positions from the learned potential are that placing's. The single points of both bare slabs are then that build's too, as are the bulk runs that line the slabs up. HSE06's edges are from an earlier build, and keep the places that they have there against the middle of r²SCAN+rVV10's gap. Band edges are those of the unstrained bulk crystals in HSE06, plus any spin–orbit shift, lined up by the atoms' potentials in each slab's middle, and followed to the interface along any field there. The spin–orbit shifts of CdZnTe₂ are from r²SCAN in VASP.", "check_against_measurements": {"summary": "The valence offsets were compared with published measurements on 103 pairs, whatever face was measured, and the conduction offsets on 40, many of them derived from measured gaps. They were 0.91 and 0.93 eV off (root mean square). Half of the valence offsets were within 0.38 eV, but 19 missed by over 1 eV, and the worst by 3.9 eV. Sorted afterwards, those with a face that is said to be made neutral by a partly filled plane, or with a warning of a field, did no better than predicting no change, and those with a gap of over 6 eV were about 1.2 eV off. The work and the dipole are unchecked. About a fifth of the library was added after this comparison: most of its magnets, ordered alloys and semimetals, every crystal of over 24 atoms, and those with Pr, Nd or a noble gas.", "properties": {"valence offset": {"bar": "missed, with a mean error in a change of 0.92 eV, against a bar of 0.35 and 1.76 for predicting no change", "least_change_taken_as_resolved": "0.95 eV"}, "conduction offset": {"bar": "missed, with a mean error in a change of 0.70 eV, against a bar of 0.35 and 1.42 for predicting no change", "least_change_taken_as_resolved": "0.95 eV"}}}, "known_limit": "Our DFT code often warns that a k-mesh, which is shifted off Γ, lacks the crystal's symmetry. For 107 bulk crystals with that warning, the HSE06 gaps were within 0.1 eV of VASP's. Its effect on the slabs is untested.", "warnings": ["CdZnTe₂ is a small ordered cell, which stands for a crystal whose mixed atoms are usually disordered. Its gap and band edges may differ from a random one's by a few tenths of an eV.", "Nothing tests how far the two crystals would react in time, or whether this interface could be grown. Other faces, endings or oxygen contents can give very different values."], "caution": "Some of these results are doubtful; see the notes after them.", "substrate": {"formula": "SiO2", "space_group": "I-42d", "lattice_lengths_A": [4.886, 4.886, 7.298], "face": "(100)", "cells_in_the_ending": 1, "outer_planes_before_relaxing": "O, O at 0.7 Å, Si₂ at 1.2 Å, O at 1.7 Å (the cut goes through a plane of O₂, and leaves it partly filled, with O)", "on_the_relaxed_bare_face": "each element's outermost atom lies at a depth of 0.0 Å for O and 1.2 Å for Si", "hse06_gap_eV": 7.83, "r2scan_rvv10_gap_without_spin_orbit_coupling_eV": 6.54, "spin_orbit_coupling_included": false, "bare_ionisation_energy_eV": 9.79, "bare_electron_affinity_eV": 1.96}, "film": {"formula": "CdZnTe2", "space_group": "P-4m2", "lattice_lengths_A": [4.431, 4.431, 6.381], "face": "(112)", "cells_in_the_ending": 1, "outer_planes_before_relaxing": "CdZnTe₂, CdZnTe₂ at 2.3 Å", "on_the_relaxed_bare_face": "each element's outermost atom lies at a depth of 0.0 Å for Te, 0.9 Å for Cd and 0.9 Å for Zn", "note": "The lattice lengths are the unstrained crystal's, and the bare levels the strained film's.", "hse06_gap_eV": 1.53, "r2scan_rvv10_gap_without_spin_orbit_coupling_eV": 1.37, "spin_orbit_coupling_included": true, "bare_ionisation_energy_eV": 5.33, "bare_electron_affinity_eV": 3.8}, "fit": "2 cells of CdZnTe₂(112) on 3 of SiO₂(100), in 107.0 Å² and 224 atoms; the film is strained by +0.3% and −4.8% in the plane and +2.2% along its normal", "values": {"valence_offset_eV": 4.46, "conduction_offset_eV": -1.84, "work_of_separation_J_per_m2": 0.13, "shortest_distance_across_A": 3.33, "interface_dipole_eV": -0.0, "alignment": "straddling (type I), with the lower conduction edge in CdZnTe₂ and the higher valence edge in CdZnTe₂"}, "standard_errors": {}, "definitions": {"valence_offset_eV": "The film's valence edge less the substrate's.", "conduction_offset_eV": "The film's conduction edge less the substrate's.", "work_of_separation_J_per_m2": "The energy to part the interface into two relaxed slabs, with the film still strained.", "shortest_distance_across_A": "The shortest distance between an atom of the substrate and one of the film.", "interface_dipole_eV": "How far joining raises the film's levels against the substrate's, from where a common vacuum level puts them."}, "search": ["the learned potential PET-MAD, with D3's dispersion, relaxed 32 placings, and has a work of separation of 1.03 J/m² for the first joined cell, against its own bare slabs", "SiO₂ ends, before relaxing and in one cell of its face, in O, O at 0.7 Å, Si₂ at 1.2 Å, O at 1.7 Å (the cut goes through a plane of O₂, and leaves it partly filled, with O)", "CdZnTe₂ ends, before relaxing and in one cell of its face, in CdZnTe₂, CdZnTe₂ at 2.3 Å", "CdZnTe₂'s indices are on its ordered cell's axes, and its (112) is the (110) face of its parent zincblende"], "other_endings": [], "bonding": "shortest distance across 3.33 Å (Te–O, the film's atom first); contacts within 1.17 times their covalent radii and 0.7 Å of both atoms' shortest: none", "structure": {"cell_A": [[4.886, 7.298, 0.0], [-9.771, 7.298, 0.0], [0.0, 0.0, 56.0]], "symbols": "O O Si Si O O O O Si Si O O O O Si Si O O O O Si Si O O O O Si Si O O O O Si Si O O O O Si Si O O O O Si Si O O O O Si Si O O O O Si Si O O O O Si Si O O O O Si Si O O O O Si Si O O O O Si Si O O O O Si Si O O O O Si Si O O O O Si Si O O O O Si Si O O O O Si Si O O O O Si Si O O O O Si Si O O O O Si Si O O O O Si Si O O O O Si Si O O Te Cd Zn Te Te Cd Zn Te Te Cd Zn Te Te Cd Zn Te Te Cd Zn Te Te Cd Zn Te Te Cd Zn Te Te Cd Zn Te Te Cd Zn Te Te Cd Zn Te Te Cd Zn Te Te Cd Zn Te Te Cd Zn Te Te Cd Zn Te Te Cd Zn Te Te Cd Zn Te Te Cd Zn Te Te Cd Zn Te Te Cd Zn Te Te Cd Zn Te", "substrate_atoms": 144, "positions_from_the_learned_potential_A": [[-0.8, 8.05, 6.86], [-3.82, 10.04, 7.54], [-5.05, 8.93, 7.92], [-2.72, 10.58, 8.5], [-1.26, 10.05, 8.65], [-3.02, 11.89, 9.32], [-4.34, 8.31, 9.3], [-6.03, 6.36, 9.98], [-7.28, 5.53, 10.53], [-4.84, 7.34, 10.48], [-8.48, 6.47, 11.02], [-0.53, 8.21, 11.72], [-1.92, 11.85, 11.72], [-3.66, 10.03, 12.42], [0.0, 9.12, 12.95], [-2.44, 10.95, 12.95], [-1.22, 10.03, 13.48], [-2.97, 11.86, 14.17], [-4.36, 8.21, 14.17], [-6.11, 6.39, 14.87], [-2.44, 12.77, 15.39], [-4.89, 7.3, 15.39], [-8.55, 6.39, 15.92], [-0.53, 8.21, 16.61], [-1.92, 11.86, 16.61], [-3.66, 10.03, 17.31], [0.0, 9.12, 17.84], [-2.44, 10.95, 17.84], [-1.22, 10.03, 18.36], [-2.97, 11.86, 19.06], [-4.36, 8.21, 19.06], [-6.11, 6.39, 19.75], [-2.44, 12.77, 20.28], [-4.89, 7.3, 20.28], [-3.67, 13.68, 20.78], [-0.27, 8.26, 21.54], [-2.15, 11.72, 21.45], [-2.93, 9.43, 22.54], [0.39, 9.11, 22.75], [-2.0, 10.76, 22.71], [-0.42, 10.49, 22.8], [-2.43, 11.43, 24.13], [-4.83, 8.39, 24.14], [-6.31, 6.38, 23.17], [-7.35, 5.73, 24.3], [-5.32, 6.89, 24.4], [-4.01, 13.4, 24.23], [-6.47, 6.44, 25.51], [-5.68, 8.05, 6.86], [1.07, 2.74, 7.54], [-0.17, 1.63, 7.92], [2.17, 3.28, 8.5], [-6.15, 10.05, 8.65], [1.86, 4.59, 9.32], [0.54, 1.02, 9.3], [3.74, 6.36, 9.98], [2.49, 5.53, 10.53], [-9.73, 7.34, 10.48], [1.29, 6.47, 11.02], [-5.41, 8.21, 11.72], [2.97, 4.55, 11.72], [1.22, 2.74, 12.42], [-4.89, 9.12, 12.95], [2.44, 3.65, 12.95], [-6.11, 10.03, 13.48], [1.92, 4.56, 14.17], [0.53, 0.91, 14.17], [3.66, 6.39, 14.87], [2.44, 5.47, 15.39], [0.0, 0.0, 15.39], [1.22, 6.39, 15.92], [-5.41, 8.21, 16.61], [2.97, 4.56, 16.61], [1.22, 2.74, 17.31], [-4.89, 9.12, 17.84], [2.44, 3.65, 17.84], [-6.11, 10.03, 18.36], [1.92, 4.56, 19.06], [0.53, 0.91, 19.06], [3.66, 6.39, 19.75], [2.44, 5.47, 20.28], [0.0, 0.0, 20.28], [1.22, 6.38, 20.78], [-5.18, 8.29, 21.52], [2.75, 4.46, 21.47], [-7.81, 9.46, 22.57], [-4.51, 9.13, 22.72], [-6.89, 10.79, 22.73], [-5.3, 10.52, 22.8], [2.47, 4.16, 24.15], [-0.01, 1.17, 24.17], [3.22, 6.53, 23.27], [2.42, 5.73, 24.49], [4.41, 6.95, 24.34], [0.9, 6.05, 24.78], [3.5, 6.35, 25.59], [-0.8, 0.76, 6.86], [1.07, 10.04, 7.54], [-0.17, 8.93, 7.92], [-2.72, 3.28, 8.5], [-1.26, 2.75, 8.65], [-3.02, 4.59, 9.32], [0.54, 8.31, 9.3], [-1.14, 6.36, 9.98], [-2.4, 5.53, 10.53], [0.04, 7.34, 10.48], [-3.59, 6.47, 11.02], [-0.53, 0.91, 11.72], [-1.92, 4.55, 11.72], [-3.66, 2.74, 12.42], [0.0, 1.82, 12.95], [-2.44, 3.65, 12.95], [-1.22, 2.74, 13.48], [-2.97, 4.56, 14.17], [0.53, 8.21, 14.17], [-1.22, 6.39, 14.87], [-2.44, 5.47, 15.39], [0.0, 7.3, 15.39], [-3.66, 6.39, 15.92], [-0.53, 0.91, 16.61], [-1.92, 4.56, 16.61], [-3.66, 2.74, 17.31], [0.0, 1.82, 17.84], [-2.44, 3.65, 17.84], [-1.22, 2.74, 18.36], [-2.97, 4.56, 19.06], [0.53, 8.21, 19.06], [-1.22, 6.39, 19.75], [-2.44, 5.47, 20.28], [0.0, 7.3, 20.28], [-3.66, 6.39, 20.78], [-0.27, 0.97, 21.54], [-2.19, 4.47, 21.49], [1.96, 9.45, 22.57], [0.37, 1.86, 22.73], [-2.01, 3.5, 22.74], [-0.41, 3.25, 22.74], [-2.4, 4.13, 24.18], [0.09, 8.38, 24.18], [-1.48, 6.41, 23.32], [-2.45, 5.71, 24.48], [-0.43, 6.9, 24.51], [-3.99, 6.04, 24.64], [-1.52, 6.42, 25.66], [-0.85, 8.22, 49.14], [-1.13, 5.64, 48.26], [1.29, 9.34, 48.25], [-3.56, 4.52, 48.95], [2.83, 8.1, 46.6], [-1.92, 8.93, 46.64], [-4.47, 5.31, 46.62], [0.36, 4.3, 46.38], [-3.31, 4.46, 44.38], [1.65, 8.97, 44.24], [-0.84, 5.31, 44.26], [-0.93, 7.95, 44.15], [0.34, 4.43, 42.07], [-4.48, 5.28, 41.95], [-2.08, 8.93, 41.98], [2.71, 7.92, 41.87], [-0.9, 8.04, 39.79], [-0.84, 5.25, 39.67], [1.56, 8.9, 39.69], [-3.42, 4.24, 39.58], [2.74, 8.01, 37.5], [-2.08, 8.87, 37.39], [-4.57, 5.21, 37.41], [0.23, 4.21, 37.3], [-3.39, 4.33, 35.22], [1.56, 8.83, 35.1], [-0.93, 5.18, 35.12], [-1.02, 7.82, 35.01], [0.21, 4.35, 32.88], [-4.57, 5.22, 32.87], [-2.19, 8.81, 32.88], [2.63, 7.81, 32.71], [-0.97, 7.89, 30.71], [-0.89, 5.1, 30.35], [1.49, 8.76, 30.49], [-3.5, 4.12, 30.52], [2.46, 8.11, 28.14], [-2.53, 9.11, 28.81], [-5.02, 5.38, 28.86], [0.12, 4.11, 27.93], [-5.73, 11.87, 49.14], [-6.02, 9.29, 48.26], [-3.6, 12.99, 48.25], [-8.44, 8.17, 48.95], [-2.05, 11.75, 46.6], [2.97, 5.28, 46.64], [0.42, 1.66, 46.62], [-4.52, 7.95, 46.38], [-8.19, 8.11, 44.38], [-3.24, 12.62, 44.24], [-5.73, 8.96, 44.26], [-5.81, 11.6, 44.15], [-4.54, 8.08, 42.07], [0.41, 1.64, 41.95], [2.8, 5.28, 41.98], [-2.17, 11.57, 41.87], [-5.79, 11.69, 39.79], [-5.72, 8.9, 39.67], [-3.33, 12.55, 39.69], [-8.3, 7.89, 39.58], [-2.14, 11.66, 37.5], [2.8, 5.22, 37.39], [0.32, 1.57, 37.41], [-4.66, 7.86, 37.3], [-8.27, 7.98, 35.22], [-3.32, 12.48, 35.1], [-5.81, 8.83, 35.12], [-5.9, 11.47, 35.01], [-4.67, 8.0, 32.88], [0.31, 1.57, 32.87], [2.69, 5.16, 32.88], [-2.26, 11.46, 32.71], [-5.86, 11.54, 30.71], [-5.77, 8.75, 30.35], [-3.4, 12.41, 30.49], [-8.38, 7.77, 30.52], [-2.42, 11.76, 28.14], [2.35, 5.46, 28.81], [-0.13, 1.73, 28.86], [-4.76, 7.76, 27.93]], "relaxed_positions_A": [[-0.8, 8.05, 6.86], [-3.82, 10.04, 7.54], [-5.05, 8.93, 7.92], [-2.72, 10.58, 8.5], [-1.26, 10.05, 8.65], [-3.02, 11.89, 9.32], [-4.34, 8.31, 9.3], [-6.03, 6.36, 9.98], [-7.28, 5.53, 10.53], [-4.84, 7.34, 10.48], [-8.48, 6.47, 11.02], [-0.53, 8.21, 11.72], [-1.92, 11.85, 11.72], [-3.66, 10.03, 12.42], [0.0, 9.12, 12.95], [-2.44, 10.95, 12.95], [-1.22, 10.03, 13.48], [-2.97, 11.86, 14.17], [-4.36, 8.21, 14.17], [-6.11, 6.39, 14.87], [-2.44, 12.77, 15.39], [-4.89, 7.3, 15.39], [-8.55, 6.39, 15.92], [-0.53, 8.21, 16.61], [-1.92, 11.86, 16.61], [-3.66, 10.03, 17.31], [0.0, 9.12, 17.84], [-2.44, 10.95, 17.84], [-1.22, 10.03, 18.36], [-2.97, 11.86, 19.06], [-4.36, 8.21, 19.06], [-6.11, 6.39, 19.75], [-2.44, 12.77, 20.28], [-4.89, 7.3, 20.28], [-3.66, 13.68, 20.78], [-0.26, 8.26, 21.55], [-2.16, 11.72, 21.45], [-2.93, 9.42, 22.53], [0.39, 9.12, 22.75], [-2.0, 10.75, 22.7], [-0.42, 10.5, 22.79], [-2.43, 11.42, 24.12], [-4.81, 8.38, 24.13], [-6.28, 6.35, 23.16], [-7.35, 5.72, 24.26], [-5.32, 6.89, 24.4], [-4.0, 13.39, 24.13], [-6.51, 6.46, 25.48], [-5.68, 8.05, 6.86], [1.07, 2.74, 7.54], [-0.17, 1.63, 7.92], [2.17, 3.28, 8.5], [-6.15, 10.05, 8.65], [1.86, 4.59, 9.32], [0.54, 1.02, 9.3], [3.74, 6.36, 9.98], [2.49, 5.53, 10.53], [-9.73, 7.34, 10.48], [1.29, 6.47, 11.02], [-5.41, 8.21, 11.72], [2.97, 4.55, 11.72], [1.22, 2.74, 12.42], [-4.89, 9.12, 12.95], [2.44, 3.65, 12.95], [-6.11, 10.03, 13.48], [1.92, 4.56, 14.17], [0.53, 0.91, 14.17], [3.66, 6.39, 14.87], [2.44, 5.47, 15.39], [0.0, 0.0, 15.39], [1.22, 6.39, 15.92], [-5.41, 8.21, 16.61], [2.97, 4.56, 16.61], [1.22, 2.74, 17.31], [-4.89, 9.12, 17.84], [2.44, 3.65, 17.84], [-6.11, 10.03, 18.36], [1.92, 4.56, 19.06], [0.53, 0.91, 19.06], [3.66, 6.39, 19.75], [2.44, 5.47, 20.28], [0.0, 0.0, 20.28], [1.22, 6.37, 20.78], [-5.18, 8.3, 21.51], [2.75, 4.45, 21.46], [-7.82, 9.44, 22.57], [-4.51, 9.13, 22.72], [-6.89, 10.78, 22.72], [-5.31, 10.52, 22.81], [2.44, 4.15, 24.13], [-0.01, 1.16, 24.17], [3.2, 6.54, 23.26], [2.42, 5.72, 24.48], [4.42, 6.92, 24.32], [0.9, 6.06, 24.8], [3.54, 6.28, 25.57], [-0.8, 0.76, 6.86], [1.07, 10.04, 7.54], [-0.17, 8.93, 7.92], [-2.72, 3.28, 8.5], [-1.26, 2.75, 8.65], [-3.02, 4.59, 9.32], [0.54, 8.31, 9.3], [-1.14, 6.36, 9.98], [-2.4, 5.53, 10.53], [0.04, 7.34, 10.48], [-3.59, 6.47, 11.02], [-0.53, 0.91, 11.72], [-1.92, 4.55, 11.72], [-3.66, 2.74, 12.42], [0.0, 1.82, 12.95], [-2.44, 3.65, 12.95], [-1.22, 2.74, 13.48], [-2.97, 4.56, 14.17], [0.53, 8.21, 14.17], [-1.22, 6.39, 14.87], [-2.44, 5.47, 15.39], [0.0, 7.3, 15.39], [-3.66, 6.39, 15.92], [-0.53, 0.91, 16.61], [-1.92, 4.56, 16.61], [-3.66, 2.74, 17.31], [0.0, 1.82, 17.84], [-2.44, 3.65, 17.84], [-1.22, 2.74, 18.36], [-2.97, 4.56, 19.06], [0.53, 8.21, 19.06], [-1.22, 6.39, 19.75], [-2.44, 5.47, 20.28], [0.0, 7.3, 20.28], [-3.66, 6.39, 20.78], [-0.27, 0.96, 21.55], [-2.18, 4.47, 21.49], [1.97, 9.46, 22.57], [0.37, 1.85, 22.74], [-2.0, 3.5, 22.75], [-0.41, 3.25, 22.76], [-2.39, 4.14, 24.2], [0.09, 8.4, 24.18], [-1.47, 6.41, 23.34], [-2.45, 5.72, 24.5], [-0.43, 6.92, 24.52], [-4.0, 6.03, 24.67], [-1.52, 6.46, 25.68], [-0.86, 8.22, 49.14], [-1.15, 5.64, 48.26], [1.27, 9.34, 48.25], [-3.57, 4.52, 48.94], [2.82, 8.1, 46.6], [-1.93, 8.93, 46.63], [-4.48, 5.31, 46.62], [0.35, 4.31, 46.37], [-3.32, 4.46, 44.38], [1.64, 8.97, 44.24], [-0.85, 5.32, 44.26], [-0.94, 7.96, 44.15], [0.33, 4.43, 42.07], [-4.49, 5.29, 41.95], [-2.1, 8.93, 41.97], [2.7, 7.92, 41.86], [-0.91, 8.05, 39.78], [-0.85, 5.25, 39.67], [1.55, 8.9, 39.69], [-3.43, 4.24, 39.58], [2.73, 8.01, 37.5], [-2.09, 8.87, 37.38], [-4.58, 5.22, 37.4], [0.21, 4.21, 37.29], [-3.4, 4.33, 35.21], [1.55, 8.84, 35.1], [-0.94, 5.18, 35.12], [-1.03, 7.82, 35.01], [0.2, 4.36, 32.86], [-4.57, 5.23, 32.86], [-2.2, 8.81, 32.87], [2.63, 7.82, 32.72], [-0.96, 7.88, 30.72], [-0.87, 5.09, 30.31], [1.48, 8.79, 30.51], [-3.49, 4.15, 30.52], [2.43, 8.18, 28.16], [-2.48, 9.1, 28.8], [-5.02, 5.38, 28.85], [0.15, 4.09, 27.9], [-5.75, 11.87, 49.14], [-6.03, 9.29, 48.26], [-3.61, 12.99, 48.25], [-8.46, 8.17, 48.94], [-2.07, 11.75, 46.6], [2.95, 5.28, 46.63], [0.4, 1.67, 46.62], [-4.54, 7.95, 46.37], [-8.21, 8.11, 44.38], [-3.25, 12.62, 44.24], [-5.74, 8.96, 44.26], [-5.83, 11.6, 44.15], [-4.56, 8.08, 42.07], [0.39, 1.64, 41.95], [2.79, 5.28, 41.97], [-2.19, 11.57, 41.86], [-5.8, 11.69, 39.78], [-5.74, 8.9, 39.67], [-3.34, 12.55, 39.69], [-8.31, 7.89, 39.58], [-2.16, 11.66, 37.5], [2.79, 5.22, 37.38], [0.3, 1.57, 37.4], [-4.67, 7.86, 37.29], [-8.29, 7.98, 35.21], [-3.34, 12.48, 35.1], [-5.83, 8.83, 35.12], [-5.92, 11.47, 35.01], [-4.68, 8.01, 32.87], [0.32, 1.58, 32.85], [2.69, 5.17, 32.87], [-2.26, 11.46, 32.71], [-5.88, 11.57, 30.68], [-5.79, 8.78, 30.35], [-3.4, 12.39, 30.48], [-8.38, 7.76, 30.51], [-2.42, 11.75, 28.13], [2.38, 5.5, 28.73], [-0.12, 1.72, 28.85], [-4.73, 7.78, 27.97]], "largest_force_eV_per_A": 0.033}, "notes_on_the_results": {"warnings": ["Alone, the slab of SiO₂ has states deep in its gap, as a face that isn't fully reconstructed does. Its bare levels, the dipole and the work may therefore be far from a real surface's, and so may the line-up where the crystals hardly bond.", "The joined cell has rearranged, moving an atom of O in SiO₂ by 2.1 Å, and another search could end elsewhere.", "Alone, the slab of SiO₂ has rearranged, moving an atom of O by 2.1 Å, much as in the joined cell. Its bare levels are that slab's, and the work is measured against it.", "The comparison with measurements had each search's own bare slabs and joined cell, so it doesn't test a work that is found this way."]}, "run_times": ["structure search with the learned potential PET-MAD and D3 (224 atoms): 410 s on 16 vCPUs (Intel Xeon).", "r²SCAN+rVV10 potentials and edges of a bulk crystal in our DFT code, 2 runs (4 to 6 atoms): 5 to 6 s each on 16 vCPUs (AMD EPYC).", "HSE06 band edges of a bulk crystal in our DFT code, 2 runs (4 to 6 atoms): 8 s each on 16 vCPUs (AMD EPYC).", "r²SCAN+rVV10 relaxation of a slab in our DFT code, 3 runs (80 to 224 atoms): 148 to 771 s each on 16 vCPUs (Intel Xeon).", "r²SCAN+rVV10 single point of a slab in our DFT code, 3 runs (80 to 224 atoms): 85 to 778 s each on 16 vCPUs (Intel Xeon).", "r²SCAN+rVV10 single point of the table's slab in our DFT code (144 atoms): 62 s on 16 vCPUs (AMD EPYC).", "r²SCAN+rVV10 single point of a slab in our DFT code, 2 runs (224 atoms): 156 to 221 s each on 32 vCPUs (AMD EPYC, Intel Xeon).", "r²SCAN+rVV10 single point of a slab in our DFT code, 2 runs (80 to 144 atoms): 163 to 197 s each on 16 vCPUs (Intel Xeon).", "potentials and band edges of a bulk crystal in our DFT code, in r²SCAN+rVV10, 2 runs (4 to 6 atoms): 3 to 9 s each on 16 vCPUs (AMD EPYC).", "search of a film's placings with the learned potential PET-MAD and D3 (224 atoms): 122 s on 16 vCPUs (AMD EPYC).", "r²SCAN+rVV10 relaxation of a slab in our DFT code (224 atoms): 156 s on 32 vCPUs (AMD EPYC).", "HSE06 band edges of SiO₂, at listed points and over the zone, in our DFT code (6 atoms): 9 s on 16 vCPUs (AMD EPYC).", "HSE06 band edges of CdZnTe₂, at listed points and over the zone, in our DFT code (4 atoms): 14 s on 16 vCPUs (Intel Xeon)."]}